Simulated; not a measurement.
{"reaction": "Pt(MeCp)(CH3)3 + Si2Cl6 → Pt(SiCl3)(MeCp)(CH3)2 + SiCl3CH3", "what": "Silylation in the gas: CH3 on Pt changes places with SiCl3 on the Si of Si2Cl6.", "abbreviations": {"MeCp": "methylcyclopentadienyl, C6H7"}, "about": "One reaction of two uncharged molecules in the gas. The first is a precursor for atomic layer or chemical vapour deposition, a fragment of one or the product of its earlier exchanges, and the other a co-reactant, etchant, by-product or radical that it may meet. Such reactions run where doses overlap, and are only analogues of those on a surface. The reaction was listed by rule, so the same pair may react faster in another way, and its molecules may never have been made. Each is taken as a monomer, though some, such as BH3 and many of Al's, dimerise. Formulas show which atoms are joined, and no multiple bonds.", "method": {"program": "PySCF 2.15.1, in Gaussian basis sets with density fitting. Elements beyond Kr have scalar-relativistic core potentials, and lighter ones no relativity.", "search": "The learned potential OrbMol-v2 searched each molecule's shapes, conformers and spins. It sought the path from random guesses with the bonds half made, and by drawing the free molecules together, and followed each saddle down on both sides. Isomers of one complex are taken to interconvert freely.", "structures": "The lowest few forms of each molecule and the lowest path's saddles were relaxed in ωB97X-D3(BJ), in def2-TZVP with def2-SVP on C and H. So were that path's intermediates, and the reactants' complex and the deepest one where the potential binds them by over 34 kJ/mol, in one whole spin. That functional also gave the harmonic vibrations (by finite differences), the dipoles, the Mayer bond orders and the Hirshfeld charges, whose free atoms are spherical, spin-restricted Hartree–Fock ones.", "energies": "Single points on those structures in def2-TZVPD, with no counterpoise correction. ωB97M-V is the main method, and each molecule has the spin that is lowest in it. Open shells are unrestricted, and so is a singlet saddle, pair's complex or molecule with a partly filled d shell, where ωB97X-D3(BJ) finds that lower. Those states were tested for stability only in that functional, from which the others start. The d⁰ molecules of Cr, Ru and Os were tested too, unless a doubt says otherwise, but are taken as open shells only where all four functionals prefer that by 8 kJ/mol or more, since exact exchange favours it. Other singlet molecules are restricted and untested. r²SCAN has no exact exchange, and usually puts barriers too low. Spin–orbit coupling is left out, but for the levels of free O, OH and halogen atoms, which are from separate first-order PBE0 runs in our DFT code.", "thermal_terms": "Ideal gases at 1 bar, of rigid rotors with unscaled harmonic vibrations, each in one conformer. The entropy of modes under about 100 cm⁻¹ is damped by Grimme's formula. All the methods share these terms.", "rates": "Transition-state theory from the free reactants over each saddle, with Eckart's tunnelling. That is in series with their meeting, as hard spheres 5 Å across, and with the products' parting, by detailed balance with such a meeting (or for a single product, with its falling apart at kT/h). They're forward rates, in the limit of high pressure, with any complex in a steady state. An error of 10 kJ/mol changes one eightfold at 300 °C. The shared entropies' error can be tenfold too, and isn't in the spread."}, "known_errors": ["Against measurements on small molecules, ωB97M-V missed three of our five marks. Its reaction enthalpies are off by 7 kJ/mol on average (8%) in 27 cases with no transition metal, which passed, and by 20 (24%) in 14 with one, which missed. Its 16 rates of abstraction are off threefold on average, which passed. Its 12 other rates are off twentyfold, and their changes between like cases by 106%, which missed. The worst are its only two of transition metals: Ti(NMe2)4 with NH3 is ten million times too slow, for no known reason, and Fe(CO)4 with H2, which changes spin, 20,000 times too fast. Its 20 activation energies are off by 7 kJ/mol (42%), which missed. In that order CCSD(T), which lacks that Ti case, is off by 6%, 16%, elevenfold, eightfold and 21%. Four more cases have no calculated rate. Nearly all the rates are of silanes and germanes, and none is of Mo, W, Ru, Rh or Ir, nor of an exchange between centres, a silylation, an addition to an oxo or a transfer of O.", "In 47 random cases with a rate, most of them small, a separate search from other random starts gave one over ten times higher in 1 (2%), by 300,000 times, and over ten times lower in 2.", "DFT refines only the potential's lowest saddle for a stage, unless that fails. "], "molecules": {"Pt(MeCp)(CH3)3": {"spin": "singlet", "reacting_bonds": ["Pt–C 2.05 Å, order 0.95"], "charges_e": ["Pt +0.49"], "dipole_D": 1.75, "symmetry_number": 1}, "Si2Cl6": {"spin": "singlet", "reacting_bonds": ["Si–Si 2.31 Å, order 0.90"], "charges_e": ["Si +0.24"], "dipole_D": 0.0, "symmetry_number": 6}, "Pt(SiCl3)(MeCp)(CH3)2": {"spin": "singlet", "reacting_bonds": ["Pt–Si 2.25 Å, order 0.96"], "charges_e": ["Pt +0.40"], "dipole_D": 5.09, "symmetry_number": 1}, "SiCl3CH3": {"spin": "singlet", "reacting_bonds": ["Si–C 1.84 Å, order 1.18"], "charges_e": ["Si +0.36"], "dipole_D": 2.03, "symmetry_number": 3}}, "reaction_enthalpy_at_298_K_kJ_mol": {"ωB97M-V": -182.5, "PW6B95-D3(BJ)": -172.3, "PBE0-D3(BJ)": -170.1, "r²SCAN-D4": -168.4, "range": "14.1 kJ/mol, 8% of their mean size", "signs": "agree"}, "of_which_zero_point_kJ_mol": 1.8, "reaction_entropy_at_298_K_J_mol_K": -3.6, "ωB97M-V_reaction_free_energy_at_1_bar_kJ_mol": {"100 °C": -181.8, "200 °C": -182.3, "300 °C": -183.0, "400 °C": -183.9}, "paths": [{"whole_spin": "singlet", "tries": 328, "path": "The lowest found. A lower one may exist.", "stages": [{"saddle_between": "the reactants' complex and the products' complex, by descents in DFT", "imaginary_mode_cm-1": "47i", "enthalpy_over_the_free_reactants_at_298_K_kJ_mol": {"ωB97M-V": 190.7, "PW6B95-D3(BJ)": 186.4, "PBE0-D3(BJ)": 193.8, "r²SCAN-D4": 205.8, "range": "19.4 kJ/mol, 10% of their mean size", "signs": "agree"}, "of_which_zero_point_kJ_mol": 3.7, "entropy_at_298_K_J_mol_K": -210.1, "parting": ["Pt–C 2.45 Å, order 0.41", "Si–Si 3.37 Å, order 0.18"], "forming": ["Pt–Si 4.03 Å, order 0.00", "Si–C 1.88 Å, order 1.04"], "other_bonds_between_the_two": ["H–Si 2.65 Å, order 0.13"], "charge_on_the_first_reactants_atoms_e": 0.62, "structure_Å": "Pt 0.00 0.00 0.00; C 0.78 1.18 -1.51; H 0.06 1.17 -2.33; H 0.92 2.21 -1.17; H 1.75 0.76 -1.83; C 1.78 0.51 0.91; H 2.63 0.07 0.37; H 1.76 0.12 1.94; H 1.90 1.60 0.94; C -1.03 1.72 1.41; H -0.34 1.32 2.17; H -2.05 1.35 1.55; H -0.80 1.69 0.29; C 1.59 -2.31 -1.54; H 1.74 -1.69 -2.44; H 1.52 -3.36 -1.86; H 2.48 -2.21 -0.90; C 0.35 -1.91 -0.82; C -0.91 -1.48 -1.43; H -1.05 -1.20 -2.48; C -1.86 -1.33 -0.42; H -2.86 -0.91 -0.55; C -1.27 -1.79 0.84; H -1.77 -1.80 1.81; C 0.04 -2.20 0.59; H 0.76 -2.57 1.32; Cl -2.82 4.49 1.61; Si -1.01 3.59 1.58; Cl -0.28 3.85 3.49; Cl 0.36 4.50 0.39; Si -2.26 2.99 -1.50; Cl -4.07 4.05 -1.73; Cl -2.83 1.14 -2.53; Cl -1.09 3.87 -3.05"}]}], "rates": {"°C": [100, 200, 300, 400], "log10_rate_constant_cm3_per_molecule_and_s": {"ωB97M-V": [-44.1, -38.3, -34.5, -31.9], "PW6B95-D3(BJ)": [-43.5, -37.9, -34.2, -31.5], "PBE0-D3(BJ)": [-44.6, -38.7, -34.8, -32.1], "r²SCAN-D4": [-46.2, -40.0, -35.9, -33.0], "range": [2.7, 2.1, 1.7, 1.5]}, "ωB97M-V_log10_chance_per_collision": [-34.4, -28.7, -24.9, -22.2], "ωB97M-V_limited_at_300_°C_by": "a saddle", "ωB97M-V_tunnelling_factor_at_the_highest_saddle": [1.0, 1.0, 1.0, 1.0]}, "doubts": ["Some of these results are doubtful; see the notes after them."], "notes_on_the_results": {"doubts": ["On the potential the singlet saddle's descent towards the reactants stops in a strained form, about 140 kJ/mol over them. The way between the two wasn't sought, so the barrier may be higher.", "Only one of the two searches found the lowest saddle, and it found no other near it. So this pair's saddles are easily missed, and a far lower one may exist."]}, "run_times": ["search over shapes, conformers and spins, with the learned potential OrbMol-v2, 2 runs (26 atoms): 141 to 144 s each on 16 vCPUs (AMD EPYC).", "ωB97X-D3(BJ) relaxations and vibrations, and single points in four functionals, in PySCF, 3 runs (8 to 26 atoms): 155 to 2,424 s each on 8 vCPUs (AMD EPYC, Intel Xeon).", "search over shapes, conformers and spins, with the learned potential OrbMol-v2, 2 runs (8 atoms): 11 to 23 s each on 4 vCPUs (AMD EPYC).", "ωB97X-D3(BJ) relaxations and vibrations, and single points in four functionals, in PySCF (26 atoms): 4,486 s on 16 vCPUs (AMD EPYC).", "search for a reaction's path, with the learned potential OrbMol-v2, 2 runs (34 atoms): 3,373 to 7,590 s each on 16 vCPUs (AMD EPYC).", "ωB97X-D3(BJ) saddle search and vibrations, and single points in four functionals, in PySCF (34 atoms): 26,014 s on 32 vCPUs (Intel Xeon)."]}